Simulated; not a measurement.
{"formula": "Ra3Ti2O7", "space_group": "I4/mmm", "property": "Bader charges", "method": {"name": "r²SCAN, with Bader's analysis of the density", "program": "our DFT code", "known_error": "In our tests on over 100 crystals, our DFT code's and VASP's mean charges of an element differed by 0.01 e in the median, and by about 0.3 e at most, in perchlorates, where our DFT code's match a calculation with all the electrons."}, "notes": ["A Bader charge is not an oxidation state: in a salt it's usually smaller, and in an alloy it also counts how the atoms share the space.", "Our own script averages the atoms' charges, and gives any maximum of the density on a bond between two like atoms of a non-metal or metalloid to those atoms.", "The values leave out spin–orbit coupling.", "The remaining notes are on the crystal's structure and ground state.", "Nearly all the compounds of Ra from which the hull is built are copies of like elements' compounds, so a missing competing phase is likelier than usual.", "The gap in r²SCAN is typically 20 to 30% too narrow, by our tests.", "With spin–orbit coupling a gap in r²SCAN is usually too narrow, so it needn't be nearer the real one than the gap without."], "structure": {"cell": {"a": 4.063, "c": 21.956}, "sites": [["Ra", "2a", 0, 0, 0], ["Ra", "4e", 0, 0, 0.1825], ["Ti", "4e", 0, 0, 0.4063], ["O", "2b", 0, 0, 0.5], ["O", "4e", 0, 0, 0.3189], ["O", "8g", 0, 0.5, 0.0938]], "relaxed_in": "r²SCAN", "starting_structure": "a guess, made by putting other elements into another crystal's structure, with its cell estimated from like compounds, by learned potentials and a fit to DFT's volumes"}, "values": {"mean_charges_e": {"Ra": 1.59, "Ti": 2.3, "O": -1.34}, "mean_basin_volumes_Å3": {"Ra": 25.2, "Ti": 7.1, "O": 13.1}}, "ground_state": {"method": "r²SCAN", "program": "our DFT code", "energy_above_hull_meV_per_atom": 38, "magnetic_order": "none"}, "notes_on_the_results": {"notes": ["The remaining notes are on the crystal's structure and ground state.", "Another structure of this formula, one built by analogy with a form of Ba₃Ti₂O₇, in space group Fmm2, lies 11 meV per atom below the crystal."]}, "run_times": {"this_property": ["Our DFT code, r²SCAN single point with Bader charges (12 atoms, 243 k-points): 26 s on 4 vCPUs (Intel Xeon)."]}}